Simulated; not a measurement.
{"material": "R32 Ni₃S₂(10-11) on I4mm Pb₂ZrTiO₆(110) [perovskite (100)]", "family": "metals on semiconductors and insulators", "design": {"substrate": "Pb2ZrTiO6", "film": "Ni3S2", "fit": 1}, "method": "One abrupt interface between two stoichiometric slabs in vacuum, at 0 K, with the film strained to the substrate. Indices are on the axes of each space group's standard setting. Each crystal was relaxed beforehand in r²SCAN+rVV10 in VASP. The learned potential PET-MAD ranked its faces and endings, and with D3 chose the arrangement, and but for magnetic metals and some other magnets set the film's thinning and inner displacements and each slab's far face, which DFT holds as they are. r²SCAN+rVV10 in our DFT code (PAW, 480 eV, dipole correction) relaxed up to 6 Å on each side of the interface, and the same atoms of each slab alone, for up to three pairs of endings. The values are those of the pair with the highest work of separation less the cost of its two cuts, which is the potential's less what the bare slabs gain in DFT. Band edges are those of the unstrained bulk crystals in HSE06, plus any spin–orbit shift, lined up by the atoms' potentials in each slab's middle, and followed to the interface along any field there. The spin–orbit shifts of Pb₂ZrTiO₆ are HSE06's own, on that build. They're how far the whole zone's edges move, against the mean potential, when the coupling is turned on.", "check_against_measurements": {"summary": "The barriers were compared with published measurements on 249 pairs, whatever face was measured and with a pair's two barriers related by its measured gap, and were 0.45 eV off for electrons and 0.53 for holes (root mean square), with the largest misses on wide gaps. Their differences between two substrates under one metal beat predicting none, though for electrons only narrowly without the gaps of over 5 eV, but those between two metals on one substrate didn't: they were 0.44 eV off against 0.38, though 70% of those measured at 0.2 eV or more had the right sign. The works were compared with those of 62 pairs, mostly from liquid drops on ceramics or glass and then raised by 28% (the median by which the solid metals' calculated surface energies exceed their liquids' measured surface tensions), and were 0.76 J/m² too high on average, most of all on nitrides, SiC and diamond, and their differences were worse than predicting none (1.04 against 0.54 J/m²). The dipole is unchecked. Where two metals' barriers were calculated to differ by 0.65 eV or more, the measured difference was typically a third of that, so a ranking of metals is the calculation's, and may not hold in real contacts. The 25 electron barriers that were calculated at 0.6 eV or less, with 1.5 eV or more for holes, were 0.5 eV too low on average. About a fifth of the library was added after this comparison: most of its magnets, ordered alloys and semimetals, every crystal of over 24 atoms, and those with Pr, Nd or a noble gas. Eleven electron barriers with those metals, seven of them Cr's, were then 0.77 eV off, or 0.43 without Cr on BN, which was 2.2 eV too low. Three more were stopped unfinished.", "properties": {"electron barrier": {"bar": "missed, with an error in a change of substrate of 0.63 eV, against a bar of 0.40 and 1.31 for predicting no change", "least_change_taken_as_resolved": "0.65 eV"}, "hole barrier": {"bar": "missed, with an error in a change of substrate of 0.80 eV, against a bar of 0.40 and 1.71 for predicting no change", "least_change_taken_as_resolved": "0.8 eV"}}, "failed": {"a barrier's change between two metals on one substrate": "an error of 0.44 eV, against a bar of 0.40 and 0.38 for predicting no change", "work of separation": "an error in a change of 1.04 J/m², against a bar of 0.45 and 0.54 for predicting no change"}}, "known_limit": "Against measurements of liquid metals on crystals with a gap, this method's works of separation did worse than predicting no change. They are those of ideal, clean faces, and can be many times the measured ones, above all on diamond, SiC and nitrides. Our DFT code often warns that a k-mesh, which is shifted off Γ, lacks the crystal's symmetry. For 107 bulk crystals with that warning, the HSE06 gaps were within 0.1 eV of VASP's. Its effect on the slabs is untested.", "warnings": ["Pb₂ZrTiO₆ is a small ordered cell, which stands for a crystal whose mixed atoms are usually disordered. Its gap and band edges may differ from a random one's by a few tenths of an eV.", "Nothing tests how far the two crystals would react in time, or whether this interface could be grown. Other faces, endings or oxygen contents can give very different values."], "caution": "Some of these results are doubtful; see the notes after them.", "substrate": {"formula": "Pb2ZrTiO6", "space_group": "I4mm", "lattice_lengths_A": [5.683, 5.683, 8.287], "face": "(110)", "cells_in_the_ending": 1, "outer_planes_before_relaxing": "ZrTiO₄, Pb₂O₂ at 2.0 Å", "on_the_relaxed_bare_face": "each element's outermost atom lies at a depth of 0.0 Å for O, 0.1 Å for Zr, 0.2 Å for Ti and 1.7 Å for Pb", "hse06_gap_eV": 3.11, "r2scan_rvv10_gap_without_spin_orbit_coupling_eV": 2.58, "spin_orbit_coupling_included": true, "bare_ionisation_energy_eV": 5.82, "bare_electron_affinity_eV": 2.71}, "film": {"formula": "Ni3S2", "space_group": "R32", "lattice_lengths_A": [5.659, 5.659, 7.032], "face": "(10-11)", "cells_in_the_ending": 1, "outer_planes_before_relaxing": "NiS, Ni at 1.0 Å, NiS at 2.0 Å", "on_the_relaxed_bare_face": "each element's outermost atom lies at a depth of 0.0 Å for S and 0.1 Å for Ni", "note": "The lattice lengths are the unstrained crystal's, and the bare levels the strained film's.", "bare_work_function_eV": 4.7}, "fit": "2 cells of Ni₃S₂(10-11) on 1 of Pb₂ZrTiO₆(110), with [10-1-2] along [1-11], in 33.3 Å² and 80 atoms; the film is strained by +3.1% and −0.1% in the plane and −1.3% along its normal", "values": {"electron_barrier_eV": 1.05, "hole_barrier_eV": 2.06, "work_of_separation_J_per_m2": 1.12, "shortest_distance_across_A": 2.01, "interface_dipole_eV": 0.94}, "standard_errors": {}, "definitions": {"electron_barrier_eV": "The substrate's conduction edge less the Fermi level.", "hole_barrier_eV": "The Fermi level less the substrate's valence edge.", "work_of_separation_J_per_m2": "The energy to part the interface into two relaxed slabs, with the film still strained.", "shortest_distance_across_A": "The shortest distance between an atom of the substrate and one of the film.", "interface_dipole_eV": "How far joining raises the film's levels against the substrate's, from where a common vacuum level puts them."}, "search": ["the learned potential PET-MAD, with D3's dispersion, relaxed 32 placings of 2 pairs of endings, and has a work of separation of 1.18 J/m² for this one", "Pb₂ZrTiO₆ ends, before relaxing and in one cell of its face, in ZrTiO₄, Pb₂O₂ at 2.0 Å", "Ni₃S₂ ends, before relaxing and in one cell of its face, in NiS, Ni at 1.0 Å, NiS at 2.0 Å", "Pb₂ZrTiO₆'s indices are on its ordered cell's axes, and its (110) is the (100) face of its parent perovskite", "Ni₃S₂ is chiral, and the search may have laid it in either hand"], "other_endings": ["in the same DFT with Pb₂ZrTiO₆ ending in Pb₂O₂, ZrTiO₄ at 2.1 Å, which ranks 0.20 J/m² behind: electron barrier 0.96 eV, hole barrier 2.15 eV, dipole +1.25 eV and work of separation 0.92 J/m², with a bare ionisation energy of 5.60 eV for Pb₂ZrTiO₆ and Ni–O nearest across (its joined cell's furthest atom, of O, moved 0.17 Å)"], "bonding": "shortest distance across 2.01 Å (Ni–O, the film's atom first); contacts within 1.17 times their covalent radii and 0.7 Å of both atoms' shortest: Ni–O 6.0 per nm² at 2.01–2.02 Å, S–Zr 3.0 per nm² at 2.67 Å, S–Ti 3.0 per nm² at 2.76 Å", "structure": {"cell_A": [[5.772, 0.0, 0.0], [-0.177, 5.769, 0.0], [0.0, 0.0, 44.8]], "symbols": "O Pb Pb O Zr Ti O O O O O Pb Pb O Zr Ti O O O O O Pb Pb O Zr Ti O O O O O Pb Pb O Zr Ti O O O O O Pb Pb O Zr Ti O O O O Ni S Ni S Ni Ni S Ni S Ni Ni S Ni S Ni Ni S Ni S Ni Ni S Ni S Ni Ni S Ni S Ni", "substrate_atoms": 50, "positions_from_the_learned_potential_A": [[4.8, 1.56, 7.25], [4.1, 3.86, 7.35], [1.29, 1.42, 7.28], [1.71, 3.7, 7.38], [4.5, 1.13, 9.24], [1.47, 4.09, 9.2], [3.43, 2.86, 9.3], [-0.03, 5.16, 9.14], [2.82, 5.53, 9.17], [0.63, 2.26, 9.34], [1.75, 3.92, 11.21], [1.43, 1.33, 11.36], [4.19, 4.09, 11.3], [4.72, 1.11, 11.33], [1.51, 4.14, 13.29], [4.49, 1.24, 13.29], [0.11, 5.5, 13.29], [3.18, 2.52, 13.29], [0.28, 2.45, 13.29], [3.16, 5.42, 13.29], [4.69, 1.05, 15.24], [4.25, 4.28, 15.3], [1.45, 1.39, 15.3], [1.72, 3.93, 15.36], [4.48, 1.25, 17.31], [1.52, 4.12, 17.31], [3.08, 2.61, 17.31], [0.2, 5.4, 17.31], [3.07, 5.33, 17.31], [0.36, 2.53, 17.31], [1.72, 3.93, 19.26], [1.45, 1.39, 19.32], [4.25, 4.28, 19.32], [4.69, 1.05, 19.38], [1.55, 4.14, 21.31], [4.53, 1.27, 21.32], [0.07, 5.44, 21.37], [3.14, 2.48, 21.35], [0.23, 2.47, 21.29], [3.15, 5.41, 21.28], [4.52, 1.01, 23.3], [4.56, 4.38, 23.29], [1.85, 1.45, 23.45], [1.61, 3.94, 23.39], [4.56, 1.3, 25.35], [1.54, 4.21, 25.24], [3.1, 2.6, 25.08], [0.21, 5.45, 25.08], [2.98, 5.46, 25.55], [0.3, 2.7, 25.55], [1.43, 2.53, 37.42], [2.35, 0.53, 37.55], [0.72, 4.87, 36.58], [5.15, 0.54, 35.58], [2.79, 5.59, 35.49], [1.54, 2.71, 33.59], [2.32, 0.57, 33.54], [0.76, 4.89, 32.58], [5.23, 0.56, 31.63], [2.9, 5.58, 31.57], [1.64, 2.71, 29.65], [2.47, 0.57, 29.56], [0.86, 4.92, 28.61], [5.33, 0.6, 27.79], [0.25, 2.71, 27.54], [4.23, 5.41, 37.42], [5.15, 3.41, 37.55], [3.69, 1.98, 36.58], [2.18, 3.43, 35.58], [-0.01, 2.71, 35.49], [4.34, 5.59, 33.59], [5.12, 3.46, 33.54], [3.73, 2.01, 32.58], [2.26, 3.44, 31.63], [0.11, 2.69, 31.56], [4.42, 5.58, 29.66], [5.26, 3.44, 29.56], [3.82, 2.05, 28.55], [2.33, 3.5, 27.75], [3.04, 5.58, 27.54]], "relaxed_positions_A": [[4.8, 1.56, 7.25], [4.1, 3.86, 7.35], [1.29, 1.42, 7.28], [1.71, 3.7, 7.38], [4.5, 1.13, 9.24], [1.47, 4.09, 9.2], [3.43, 2.86, 9.3], [-0.03, 5.16, 9.14], [2.82, 5.53, 9.17], [0.63, 2.26, 9.34], [1.75, 3.92, 11.21], [1.43, 1.33, 11.36], [4.19, 4.09, 11.3], [4.72, 1.11, 11.33], [1.51, 4.14, 13.29], [4.49, 1.24, 13.29], [0.11, 5.5, 13.29], [3.18, 2.52, 13.29], [0.28, 2.45, 13.29], [3.16, 5.42, 13.29], [4.69, 1.05, 15.24], [4.25, 4.28, 15.3], [1.45, 1.39, 15.3], [1.72, 3.93, 15.36], [4.48, 1.25, 17.31], [1.52, 4.12, 17.31], [3.08, 2.61, 17.31], [0.2, 5.4, 17.31], [3.07, 5.33, 17.31], [0.36, 2.53, 17.31], [1.72, 3.93, 19.26], [1.45, 1.39, 19.32], [4.25, 4.28, 19.32], [4.69, 1.05, 19.38], [1.55, 4.14, 21.31], [4.53, 1.26, 21.32], [0.06, 5.45, 21.37], [3.14, 2.48, 21.34], [0.23, 2.47, 21.29], [3.13, 5.43, 21.26], [4.5, 1.02, 23.31], [4.56, 4.37, 23.32], [1.85, 1.44, 23.44], [1.6, 3.95, 23.39], [4.55, 1.3, 25.34], [1.54, 4.2, 25.23], [3.08, 2.61, 25.08], [0.2, 5.45, 25.07], [2.95, 5.48, 25.56], [0.27, 2.73, 25.57], [1.45, 2.49, 37.44], [2.37, 0.49, 37.57], [0.74, 4.84, 36.6], [5.18, 0.51, 35.6], [2.81, 5.56, 35.51], [1.57, 2.67, 33.61], [2.34, 0.54, 33.56], [0.78, 4.86, 32.6], [5.25, 0.53, 31.66], [2.92, 5.55, 31.58], [1.65, 2.69, 29.67], [2.48, 0.55, 29.57], [0.86, 4.91, 28.63], [5.34, 0.59, 27.8], [0.26, 2.69, 27.58], [4.25, 5.38, 37.44], [5.17, 3.38, 37.57], [3.71, 1.95, 36.6], [2.2, 3.4, 35.6], [0.02, 2.68, 35.51], [4.36, 5.56, 33.61], [5.14, 3.43, 33.56], [3.75, 1.98, 32.6], [2.28, 3.42, 31.65], [0.12, 2.67, 31.58], [4.44, 5.57, 29.69], [5.27, 3.43, 29.57], [3.83, 2.03, 28.6], [2.35, 3.48, 27.77], [3.03, 5.56, 27.58]], "largest_force_eV_per_A": 0.03}, "notes_on_the_results": {"warnings": ["The comparison with measurements had no search of the whole zone, and took every spin–orbit shift from r²SCAN, so it doesn't test how the edges of Pb₂ZrTiO₆ are found here."]}, "run_times": ["structure search with the learned potential PET-MAD and D3 (80 atoms): 244 s on 16 vCPUs (AMD EPYC).", "r²SCAN+rVV10 potentials and edges of a bulk crystal in our DFT code (10 atoms): 7 s on 16 vCPUs (AMD EPYC).", "HSE06 band edges of a bulk crystal in our DFT code (10 atoms): 39 s on 16 vCPUs (Intel Xeon).", "r²SCAN+rVV10 relaxation of a slab in our DFT code, 5 runs (30 to 80 atoms): 52 to 432 s each on 16 vCPUs (AMD EPYC, Intel Xeon).", "r²SCAN+rVV10 single point of a slab in our DFT code, 5 runs (30 to 80 atoms): 49 to 271 s each on 16 vCPUs (Intel Xeon).", "HSE06 band edges of Pb₂ZrTiO₆, at listed points and over the zone, in our DFT code (10 atoms): 21 s on 16 vCPUs (AMD EPYC).", "HSE06 band edges of Pb₂ZrTiO₆ over the zone, without and with spin–orbit coupling, each started from r²SCAN, in our DFT code (10 atoms): 351 s on 16 vCPUs (Intel Xeon)."]}